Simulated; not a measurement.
{"formula": "Hf3Pt12Au", "space_group": "P4/mmm", "property": "orbital make-up of the electronic states", "method": {"name": "r²SCAN, with Löwdin's projections of the states", "program": "our DFT code", "known_error": "In our tests on 61 crystals, our DFT code and VASP agreed within 0.05 eV on a centre and 1 point on a share nine times in ten, but another choice of orbitals often changes a share by 10 to 60% of itself, and typically moves a centre by 0.1 eV, or by 0.3 for an early metal's d and 0.7 for a metal's p."}, "notes": ["Our DFT code projects the states on free atoms' orbitals, made orthogonal by Löwdin's method, and our own script averages over energy, so counts and shares are approximate.", "A shell's centre is the mean energy of the middle 80% of its filled states, over all its element's atoms, and its marks are the means around their 10% and 90% points. Its count includes its share of the bonds, so a formally empty shell has one too.", "Energies are from the Fermi level, and states are counted down to −12 eV, or −17 for Hf 5d. A shell may have gaps between its marks, so its centre is a mean and needn't be a level. Weight in a distant band can pull a mark far out, and the centre too.", "Densities of states are of both spins, and are converged to about 5%, except beside narrow peaks and in dips. Those at the Fermi level are averaged over about 0.1 eV, so beside a steep edge they take in its tail.", "The rest of the states lies in shells that aren't named, such as most elements' outer s, or in no orbital, as between the atoms. Most metals' empty p shells aren't projected on, so their neighbours' counts and shares take in part of that weight.", "These states are calculated without spin–orbit coupling, which would split Au 5d, Hf 5d and Pt 5d."], "values": {"filled_shells": {"Hf 5d": {"electrons_per_atom": 2.9, "centre_eV": -3.92, "lower_mark_eV": -6.5, "upper_mark_eV": -1.2}, "Pt 5d": {"electrons_per_atom": 9.0, "centre_eV": -3.51, "lower_mark_eV": -6.0, "upper_mark_eV": -1.1}, "Au 5d": {"electrons_per_atom": 9.7, "centre_eV": -4.2, "lower_mark_eV": -6.1, "upper_mark_eV": -1.4}}, "states_at_the_fermi_level_per_eV_per_atom": 0.52, "mean_states_per_eV_per_atom_in_ranges_from_the_fermi_level": {"−1.5 to 0 eV": 0.82, "−0.3 to 0 eV": 0.68, "0 to 0.3 eV": 0.41, "0 to 1.5 eV": 0.22}, "shares_at_the_fermi_level_percent": {"Pt 5d": 82, "Hf 5d": 5, "Au 5d": 3, "the rest": 10}, "states_at_the_fermi_level_per_eV_per_atom_of_its_element": {"Hf 5d": 0.15, "Pt 5d": 0.56, "Au 5d": 0.26}}, "structure": {"cell": {"a": 3.997, "c": 16.051}, "sites": [["Hf", "1a", 0, 0, 0], ["Hf", "2g", 0, 0, 0.254], ["Pt", "1c", 0.5, 0.5, 0], ["Pt", "1d", 0.5, 0.5, 0.5], ["Pt", "2h", 0.5, 0.5, 0.2479], ["Pt", "4i", 0, 0.5, 0.1241], ["Pt", "4i", 0, 0.5, 0.3714], ["Au", "1b", 0, 0, 0.5]], "relaxed_in": "r²SCAN", "starting_structure": "a guess, made by putting other elements into another crystal's structure, and relaxing or resizing it with learned potentials"}, "ground_state": {"method": "r²SCAN", "program": "our DFT code", "energy_above_hull_meV_per_atom": 6, "magnetic_order": "none"}, "notes_on_the_results": {"notes": ["Within 1.5 eV of the Fermi level the density of states, per eV and atom and averaged over about 0.1 eV, is highest (1.10) at −1.35 eV. Within 1.5 eV of the Fermi level it is lowest (0.050) at +0.75 eV."]}, "run_times": {"this_property": ["Our DFT code, r²SCAN single point with density of states (16 atoms, 243 k-points, 1,156-point k-mesh for the density of states): 76 s on 16 vCPUs (Intel Xeon)."]}}